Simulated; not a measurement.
{"property": "local vibrational modes of a defect", "host": "zinc-blende InP", "formula": "InP", "defect": "Be on a site of In paired with a vacancy of P", "symbol": "Be_In–v_P", "charge": "0", "space_group_of_the_host": "F-43m", "series": ["Local modes of Be on a site of In paired with another defect, in zinc-blende InP", "Local modes of Be_In–v_P in zinc-blende InP, by charge", "Local modes of Be_In–v_P(0) across hosts"], "method": "Every value is calculated by DFT, and not measured, in the plane-wave PAW program VASP 6.6.1, and is in the meta-GGA r²SCAN unless it's under another method's name. The cell has 64 sites, on the lattice of r²SCAN in our DFT code, with a shifted 2×2×2 k-mesh, a cutoff of 500 eV and the PAW files Be, In_d and P_GW. Each run began with a rough one in PBEsol. The form and spin that it starts from were the lowest at this charge in HSE06, in a search of many sites, shapes and spins in our DFT code, on an earlier build, in which this charge is stable for some Fermi levels. That leaves out states whose carrier spreads into the host's bands. Such a search misses a lower form in about 4% of cases. r²SCAN relaxed that start, and moved the light atom (Be#1) by ±0.02 Å along three axes. The other force constants began as the perfect supercell's in r²SCAN, with guessed springs for new bonds. Those that a local mode needs were then calculated, by further moves along it, until at least 95% of it lay along calculated moves. That analysis is by our own code. To compare methods, r²SCAN, the screened hybrid HSE06 and the GGAs PBEsol and RPBE were each set to relax the defect in a cell of 64 sites with one k-point, and to move it there along the highest of those modes, up to three (only the highest of a degenerate set), allowing for a small change in their shape. All keep that one lattice. Each method's own would change its values. There is no dispersion term, spin–orbit coupling, temperature or zero-point expansion of the lattice.", "lab_check": "For modes of heavier atoms, r²SCAN passed a check against 45 measured lines in semiconductors, with none in an oxide. It found no mode for one. Its harmonic values of the rest were 2.0% off on average and 9% at worst, and its changes between defects in one host were 8% off, with the right sign in 269 of the 270 that were over 3%. HSE06 was about 2% off, and PBEsol and RPBE 3 to 4% too low. Over both H and heavier atoms, 45 isotope shifts were 4.6% off. Most of the measured lines were read in abstracts, reviews and tables, and no mode in a gap of the host's bands was among them.", "known_error": "No larger cell was tried in this host. In silicon, a cell of this size with this k-mesh mostly gave wavenumbers up to 3% lower than one of 216 sites, and another structure for H beside Pt or Ag. Harder PAW files at 950 eV changed 115 defects' modes by 0.5% on average and 7% at most. Moving every atom changed three defects' by at most 0.2%. A mode near a band's edge can count as local in one cell and not in another, and one can be missed if it's weakly localised, above all in a gap, or if it lies mostly on a displaced neighbour. Under 1,000 cm⁻¹ HSE06's values, which come from its forces, are now and then rough. ", "definitions": "A local mode here lies outside the perfect crystal's phonon bands (over 1% above their top, or in a gap and 2.5% clear of them), and has at least 30% of its kinetic energy on the light atoms and their neighbours. The defect's other atoms may have modes of their own, which are given apart, and only where they were calculated and lie over 2% above the bands. The point group is that of the atoms within about 3 Å of the defect, to 0.05 Å. Modes that it makes degenerate are given as one, at their mean, since the cell's shape and its k-points can split them, and can lower the point group too. Wavenumbers are harmonic unless they're called anharmonic, and are for each element's commonest isotope. Whether a mode shows in infrared absorption or Raman scattering isn't calculated. A light atom's force constants and own wavenumbers are with every other atom held, along its three principal axes, and aren't lines of a spectrum. Its quartiles are those of the wavenumbers among which its kinetic energy along that axis is shared once all atoms move. Inside the host's bands these are rough, since they rest mostly on the perfect crystal's force constants, and are no sharp lines. A small v is a vacancy.", "notes": ["PBEsol has no value for a mode that may mix strongly with others in that method, or that it found unstable.", "RPBE has no value for a mode that may mix strongly with others in that method, or that it found unstable."], "structure_in_r²SCAN": {"shape": "One Be lies 0.62 Å from a 4-fold site of In, with 3 P at 2.17 Å. A 4-fold site of P is empty, 3.18 Å from the Be. Of the host's other atoms, these have drawn together: In–In from 4.18 to 3.25 Å.", "point_group": "Cs", "atoms_Å": {"Be#1": "0.000 0.000 0.000", "P#2": "0.993 -0.999 -1.646", "P#3": "-1.647 -0.998 0.993", "P#4": "0.991 1.654 0.992", "P#5": "1.064 4.737 -1.822", "P#6": "-1.828 1.829 4.071", "P#7": "4.070 1.829 -1.827", "P#8": "7.030 -1.137 -1.800", "P#9": "-4.834 1.884 6.980"}, "largest_force_left_eV/Å": 0.005}, "electrons_in_r²SCAN": {"net_spin_μB": 0, "least_gap_within_one_spin_at_the_k_point_eV": 1.42, "energies_of_other_net_spins_above_it_unrelaxed_with_64_sites_and_one_k_point_eV": {"2 μB": 1.69}}, "top_of_the_host's_phonon_bands_in_r²SCAN": "341 cm⁻¹, from the force constants of a perfect cell of 216 sites. Those lack the long-range field of the longest longitudinal optical waves, which may lie higher, or in a gap. Without that field a gap among the optical bands can also close, and a mode in it then isn't listed.", "local_modes": [{"r²SCAN_wavenumber_cm⁻¹": 558, "degeneracy": 1, "lies": "64% above the host's phonon bands", "shares_of_its_kinetic_energy": {"Be#1": 0.83, "P#2": 0.09, "P#3": 0.08}, "moves_for_a_longest_of_1": {"Be#1": "-0.69 0.03 0.72", "P#2": "0.08 -0.06 -0.14", "P#3": "0.13 0.06 -0.08"}, "changes_of_bonds_with_those_moves": {"Be#1–P#2": 1.05, "Be#1–P#3": -1.01}, "direction_of_Be#1's_move": "2° from a ⟨110⟩ direction", "by_method_with_64_sites_and_one_k_point_cm⁻¹": {"r²SCAN": 563, "HSE06": 562, "PBEsol": 556, "RPBE": 579}, "methods'_range_as_%_of_their_mean": 4.0}, {"r²SCAN_wavenumber_cm⁻¹": 556, "degeneracy": 1, "lies": "63% above the host's phonon bands", "shares_of_its_kinetic_energy": {"Be#1": 0.83, "P#4": 0.11, "P#3": 0.03, "P#2": 0.03}, "moves_for_a_longest_of_1": {"Be#1": "-0.44 -0.82 -0.38", "P#2": "-0.02 0.06 0.08", "P#3": "0.09 0.06 -0.02", "P#4": "0.08 0.16 0.08"}, "changes_of_bonds_with_those_moves": {"Be#1–P#2": -0.56, "Be#1–P#3": -0.64, "Be#1–P#4": 1.19}, "direction_of_Be#1's_move": "20° from a ⟨111⟩ direction", "by_method_with_64_sites_and_one_k_point_cm⁻¹": {"r²SCAN": 549, "HSE06": 559, "PBEsol": 547, "RPBE": 582}, "methods'_range_as_%_of_their_mean": 6.3}, {"r²SCAN_wavenumber_cm⁻¹": 347, "degeneracy": 1, "lies": "2% above the host's phonon bands, but so near them that the longest longitudinal optical waves, which the cell lacks, may reach it", "shares_of_its_kinetic_energy": {"P#4": 0.13, "P#2": 0.12, "P#3": 0.12, "Be#1": 0.11, "P#9": 0.09, "P#7": 0.07, "P#6": 0.06}, "moves_for_a_longest_of_1": {"Be#1": "0.57 -0.59 0.57", "P#2": "-0.09 0.00 -0.55", "P#3": "-0.55 0.03 -0.08", "P#4": "-0.06 0.57 -0.04", "P#5": "-0.12 0.03 0.03", "P#6": "-0.14 0.22 0.31", "P#7": "0.34 0.21 -0.12", "P#8": "-0.10 0.03 0.16", "P#9": "0.15 -0.43 0.16"}, "changes_of_bonds_with_those_moves": {"Be#1–P#2": 0.28, "Be#1–P#3": 0.27, "Be#1–P#4": 0.31}, "note": "In a cell of 64 sites with one k-point it changed its shape, or by over 6%, so its value is less sure, and the methods aren't compared on it."}, {"r²SCAN_wavenumber_cm⁻¹": 346, "degeneracy": 1, "lies": "1% above the host's phonon bands, but so near them that the longest longitudinal optical waves, which the cell lacks, may reach it", "shares_of_its_kinetic_energy": {"Be#1": 0.46, "P#9": 0.09, "P#4": 0.09, "P#3": 0.08, "P#2": 0.08, "P#8": 0.02}, "moves_for_a_longest_of_1": {"Be#1": "-0.58 0.57 -0.58", "P#2": "0.15 -0.16 -0.02", "P#3": "-0.03 -0.18 0.14", "P#4": "0.17 0.01 0.16", "P#5": "0.03 0.05 -0.02", "P#6": "-0.02 0.04 0.05", "P#8": "-0.08 -0.01 0.08", "P#9": "0.05 -0.23 0.07"}, "changes_of_bonds_with_those_moves": {"Be#1–P#2": 0.25, "Be#1–P#3": 0.25, "Be#1–P#4": 0.26}, "direction_of_Be#1's_move": "1° from a ⟨111⟩ direction"}, {"r²SCAN_wavenumber_cm⁻¹": 283, "degeneracy": 1, "lies": "in the gap between the host's phonon bands, from 179 to 295 cm⁻¹", "motion": "It's mostly a motion of other atoms, with under a tenth of its kinetic energy on Be#1.", "shares_of_its_kinetic_energy": {"P#4": 0.31, "P#3": 0.1, "P#5": 0.08, "P#9": 0.07, "P#2": 0.04}, "moves_for_a_longest_of_1": {"Be#1": "0.04 0.30 -0.02", "P#2": "0.23 -0.07 0.24", "P#3": "0.40 -0.12 0.38", "P#4": "-0.40 0.75 -0.53", "P#5": "-0.07 -0.18 -0.46", "P#6": "0.03 -0.06 0.00", "P#7": "0.06 -0.05 0.03", "P#8": "-0.08 -0.12 0.00", "P#9": "-0.27 -0.19 -0.31"}, "changes_of_bonds_with_those_moves": {"Be#1–P#3": 0.11}}, {"r²SCAN_wavenumber_cm⁻¹": 276, "degeneracy": 1, "lies": "in the gap between the host's phonon bands, from 179 to 295 cm⁻¹", "motion": "It's mostly a motion of other atoms, with under a tenth of its kinetic energy on Be#1.", "shares_of_its_kinetic_energy": {"P#2": 0.19, "P#3": 0.17, "P#8": 0.13}, "moves_for_a_longest_of_1": {"Be#1": "0.28 -0.05 -0.26", "P#2": "-0.29 0.53 -0.80", "P#3": "0.73 -0.59 0.22", "P#4": "0.20 -0.05 -0.12", "P#5": "0.05 0.01 -0.04", "P#6": "0.04 0.05 0.00", "P#7": "-0.01 -0.07 -0.03", "P#8": "0.54 0.47 0.42", "P#9": "0.11 0.06 -0.04"}, "changes_of_bonds_with_those_moves": {"Be#1–P#2": -0.12, "Be#1–P#3": 0.13}}, {"r²SCAN_wavenumber_cm⁻¹": 255, "degeneracy": 1, "lies": "in the gap between the host's phonon bands, from 179 to 295 cm⁻¹", "shares_of_its_kinetic_energy": {"Be#1": 0.25, "P#3": 0.19, "P#2": 0.18, "P#4": 0.13}, "moves_for_a_longest_of_1": {"Be#1": "0.58 -0.55 0.60", "P#2": "0.31 -0.29 0.17", "P#3": "0.15 -0.29 0.33", "P#4": "0.27 -0.07 0.27", "P#5": "-0.02 -0.05 0.01", "P#8": "0.08 0.06 0.03"}, "direction_of_Be#1's_move": "2° from a ⟨111⟩ direction"}, {"r²SCAN_wavenumber_cm⁻¹": 230, "degeneracy": 1, "lies": "in the gap between the host's phonon bands, from 179 to 295 cm⁻¹", "shares_of_its_kinetic_energy": {"P#4": 0.39, "P#2": 0.15, "Be#1": 0.11, "P#3": 0.07}, "moves_for_a_longest_of_1": {"Be#1": "0.28 0.82 0.46", "P#2": "-0.22 0.49 0.33", "P#3": "0.22 0.37 -0.05", "P#4": "0.55 0.61 0.58", "P#6": "0.03 0.03 -0.04", "P#7": "-0.02 0.03 0.04"}}, {"r²SCAN_wavenumber_cm⁻¹": 229, "degeneracy": 1, "lies": "in the gap between the host's phonon bands, from 179 to 295 cm⁻¹", "shares_of_its_kinetic_energy": {"P#3": 0.32, "P#2": 0.26, "Be#1": 0.1, "P#4": 0.03}, "moves_for_a_longest_of_1": {"Be#1": "0.76 0.10 -0.64", "P#2": "0.63 -0.39 -0.43", "P#3": "0.51 0.49 -0.65", "P#4": "0.26 0.08 -0.08", "P#8": "-0.04 0.00 -0.04"}}], "light_atoms_in_r²SCAN": [{"atom": "Be#1", "neighbours_Å": {"P#2": 2.166, "P#3": 2.167, "P#4": 2.168}, "principal_axes": [{"axis": "0.70 -0.01 -0.71", "force_constant_eV/Å²": 8.81, "own_wavenumber_cm⁻¹": 516, "quartiles_cm⁻¹": [560, 560, 560]}, {"axis": "-0.41 -0.81 -0.41", "force_constant_eV/Å²": 8.74, "own_wavenumber_cm⁻¹": 513, "quartiles_cm⁻¹": [560, 560, 560]}, {"axis": "0.58 -0.58 0.58", "force_constant_eV/Å²": 3.34, "own_wavenumber_cm⁻¹": 317, "quartiles_cm⁻¹": [260, 350, 350]}]}], "bonds_by_method_with_64_sites_and_one_k_point_Å": {"mean from Be#1 to P#2, P#3 and P#4": {"r²SCAN": 2.171, "HSE06": 2.172, "PBEsol": 2.169, "RPBE": 2.151}}, "host_crystal": {"primitive_cell_Å": ["2.9534 -2.9534 0.0000", "-2.9534 0.0000 -2.9533", "2.9534 2.9534 0.0000"], "supercell_matrices": {"64 sites": [[-2, -4, -2], [-2, 0, 2], [-2, 0, -2]]}}, "run_times": ["r²SCAN relaxation, force constants and local modes, in VASP, in the small cell, on a 2×2×2 k-mesh (63 atoms): 11,943 s on 32 vCPUs (Intel Xeon).", "r²SCAN relaxation and displacements, in VASP, in the small cell (63 atoms): 1,298 s on 16 vCPUs (AMD EPYC).", "HSE06 relaxation and displacements, in VASP, in the small cell (63 atoms): 4,010 s on 32 vCPUs (AMD EPYC).", "PBEsol relaxation and displacements, in VASP, in the small cell (63 atoms): 665 s on 16 vCPUs (AMD EPYC).", "RPBE relaxation and displacements, in VASP, in the small cell (63 atoms): 817 s on 16 vCPUs (AMD EPYC).", "r²SCAN single point at another spin, in VASP, in the small cell (63 atoms): 197 s on 16 vCPUs (Intel Xeon)."]}